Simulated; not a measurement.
{"property": "how strain changes a point defect's energies", "host": "monoclinic HfO2", "formula": "HfO2", "defect": "S on a site of O paired with Zr on a site of Hf", "symbol": "S_O–Zr_Hf", "method": "Plane-wave PAW DFT, in a supercell of 144 sites with one k-point away from Γ, Gaussian smearing of 0.01 eV and no symmetry, at 0 K and without vibrations, dispersion or spin–orbit coupling. Each charge starts from its own lowest site, structure and spin, which a search of many sites, rebonded shapes and random moves had found in r²SCAN and HSE06, without strain and with an older build. HSE06 relaxed the atoms to 0.005 eV/Å without strain, and to 0.01 at each strain of the series. DD-r²SCAN and r²SCAN each moved the atoms again, without strain. Each method has its own lattice and elastic constants, and its cutoff's middle is 510 eV in HSE06, 570 eV in DD-r²SCAN and 570 eV in r²SCAN. DD-r²SCAN is a dielectric-dependent global hybrid on r²SCAN, whose 22.0% of exact exchange is the inverse of r²SCAN's optical permittivity. Each relaxed cell was searched for lower electronic states, with an open shell's net spin held. A strained one starts from the unstrained structure and magnetic order, so another form may come lower under strain. Dipoles come from the stress less the perfect supercell's, averaged over the defect's own symmetry. Charged formation energies have Kumagai and Oba's correction, with r²SCAN's static permittivity and its slope in the strain. Their dipoles take the band edge's own slope, in place of the program's estimated offset.", "known_error": "Against measurements, and as a share of their mean size, HSE06 missed the volumes of 12 dopants in Si, Ge, GaAs and diamond by 20% on average, the pressure shifts of 16 levels in Si, Ge, GaAs and InP by 19%, and the traceless dipoles of 6 defects in Si and diamond by 26%, with every clear sign right. Most of those levels' shifts are largely the band's own. No other host was checked, and so no oxide or nitride.", "definitions": "Strain and stress are positive in tension. The conventional cell's a lies along x and its b in the plane of x and y, and tensors are listed as xx, yy, zz, yz, xz and xy. The elastic dipole is minus the formation energy's slope in the strain, with the atoms' chemical potentials fixed. The relaxation volume is that energy's slope in the pressure, where 1 Å³ is 6.24 meV/GPa. It's the crystal's change of volume at a fixed number of sites. An atom's listed neighbours are only its nearest, and may leave out bonds that are over about a tenth longer. A charged defect's values depend on where its electrons go, and have the Fermi level tied to the valence band's top unless they name the conduction band. Where a strain splits either edge, dipoles and slopes take its mean, while the series takes the highest valence state and the lowest conduction one. Under biaxial strain the crystal is a film on the named plane with a free face, and under uniaxial stress a bar along the named direction with free sides, both by linear elasticity. The values hold only for the printed form and its copies under the host's symmetry. Any form on an unlike site or along an unlike bond wasn't strained, though it can lie close in energy and have slopes of the other sign.", "notes": ["By the search it can also take the charge +4 and +6, at which it wasn't strained.", "All the methods share a supercell and k-point that needn't have the host's symmetry. Where an unpaired electron has nearly equal orbitals to choose from, that can pick one or turn the dipole."], "host_crystal": {"space_group": "P2_1/c", "a_b_c_Å": {"HSE06": [5.127, 5.174, 5.302], "DD-r²SCAN": [5.102, 5.164, 5.274], "r²SCAN": [5.113, 5.182, 5.295]}, "β_in_HSE06_degrees": 99.6, "volume_per_atom_Å3": {"HSE06": 11.56, "DD-r²SCAN": 11.42, "r²SCAN": 11.53}, "bulk_modulus_GPa": {"HSE06": 209, "DD-r²SCAN": 202, "r²SCAN": 195}, "elastic_constants_in_HSE06_GPa": {"C11": 358, "C12": 180, "C13": 107, "C15": 45, "C22": 421, "C23": 174, "C25": -9, "C33": 305, "C35": 2, "C44": 97, "C46": -11, "C55": 101, "C66": 141}, "band_gap_eV": {"HSE06": 5.72, "DD-r²SCAN": 6.59, "r²SCAN": 4.59}, "gap_under_pressure_meV_per_GPa": {"HSE06": 0.4, "DD-r²SCAN": 7.8, "r²SCAN": 5.4}, "dipole_to_add_per_unit_charge_for_the_conduction_band_in_HSE06_eV": [0.9, 1.7, -2.1, 0.0, -2.7, 0.0]}, "states": [{"charge": 2, "net_spin_μB": 0, "structure_in_HSE06": {"point_group_within_0.1_Å": "1", "in_words": "One Zr has 6 O at 2.02 to 2.27 Å and 1 S at 2.49 Å, and lies 0.29 Å from a site of Hf, which in the perfect crystal has 7 neighbours at a mean 2.15 Å. One S lies between the sites, with 1 O at 1.68 Å. A site of O, which in the perfect crystal has 3 neighbours at a mean 2.08 Å, is empty, with 2 Hf at 2.26 to 2.32 Å and 1 Zr at 2.31 Å from its middle.", "nearest_atoms_Å": ["Zr -0.82 -1.30 0.03", "S 0.31 0.84 0.61", "O 0.20 -0.33 1.82", "O -1.38 -2.62 -1.40", "O -1.78 -2.64 1.26", "O 1.06 -2.08 0.28", "O -1.63 -0.06 -1.58", "O -2.27 0.01 1.07", "Hf -0.27 1.16 -2.67", "Hf 2.51 1.60 -0.36"]}, "Bader_charges_and_volumes_in_HSE06": "Zr +2.63 e and 10.2 Å³; S -0.07 e and 16.9 Å³; the perfect host's Hf +2.77 e and 9.8 Å³; the perfect host's O -1.39 e and 12.5 Å³", "elastic_dipole_eV": {"HSE06": [10.4, 17.9, 8.4, 1.9, 3.5, 1.5], "DD-r²SCAN": [10.4, 19.0, 7.1, 2.3, 3.9, 1.8], "r²SCAN": [10.8, 18.5, 7.5, 2.2, 3.6, 1.3]}, "relaxation_volume_Å3": {"HSE06": 7.5, "DD-r²SCAN": 6.4, "r²SCAN": 7.2}, "relaxation_volume_with_the_Fermi_level_at_the_conduction_band_Å3": {"HSE06": 7.6, "DD-r²SCAN": 8.9, "r²SCAN": 8.9}, "slopes_of_the_formation_energy": {"meV_per_%_of_biaxial_strain": {"(0 0 1)": {"HSE06": -193, "DD-r²SCAN": -215, "r²SCAN": -210}}, "meV_per_%_of_strain_under_uniaxial_stress": {"[1 0 0]": {"HSE06": -7, "DD-r²SCAN": -2, "r²SCAN": -10}}}}, {"charge": 0, "net_spin_μB": 0, "structure_in_HSE06": {"point_group_within_0.1_Å": "1", "in_words": "One S has 2 Hf at 2.37 to 2.38 Å, 1 Zr at 2.54 Å, 4 O at 2.67 to 2.81 Å and 1 Hf at 3.06 Å, and lies 0.73 Å from a site of O, which in the perfect crystal has 3 neighbours at a mean 2.08 Å. One Zr has 6 O at 2.04 to 2.28 Å and 1 S at 2.54 Å, and lies on a site of Hf, which in the perfect crystal has 7 neighbours at a mean 2.15 Å. The host's other largest moves are O by 0.39 Å and O by 0.34 Å.", "nearest_atoms_Å": ["S 0.23 0.16 1.25", "Zr -0.24 -0.18 -1.23", "O 0.93 1.37 -1.85", "O 1.54 -1.19 -0.90", "O -0.89 -1.62 -2.62", "O -1.83 1.04 -0.23", "O -1.38 0.90 -2.84", "O -1.38 -1.75 -0.04", "Hf -0.84 2.25 1.52", "Hf 2.45 -0.67 1.01", "O 1.24 -2.29 1.62", "O -0.11 1.64 3.54", "Hf -1.10 -0.09 3.99"]}, "Bader_charges_and_volumes_in_HSE06": "S -1.16 e and 20.2 Å³; Zr +2.66 e and 10.1 Å³", "elastic_dipole_eV": {"HSE06": [10.4, 19.5, -0.3, 3.3, 3.2, -7.5], "DD-r²SCAN": [10.7, 19.9, -0.8, 3.3, 3.5, -7.7], "r²SCAN": [10.7, 19.6, -0.1, 3.1, 3.3, -7.4]}, "relaxation_volume_Å3": {"HSE06": 4.5, "DD-r²SCAN": 3.4, "r²SCAN": 4.0}, "slopes_of_the_formation_energy": {"meV_per_%_of_biaxial_strain": {"(0 0 1)": {"HSE06": -291, "DD-r²SCAN": -303, "r²SCAN": -293}}, "meV_per_%_of_strain_under_uniaxial_stress": {"[1 0 0]": {"HSE06": -14, "DD-r²SCAN": -9, "r²SCAN": -13}}}}, {"charge": -1, "net_spin_μB": 1, "structure_in_HSE06": {"point_group_within_0.04_Å": "1", "in_words": "One S has 1 Hf at 2.37 Å, 1 Zr at 2.40 Å, 1 Hf at 2.53 Å, 4 O at 2.67 to 2.82 Å and 1 Hf at 3.06 Å, and lies 0.73 Å from a site of O, which in the perfect crystal has 3 neighbours at a mean 2.08 Å. One Zr has 6 O at 2.17 to 2.28 Å, 1 S at 2.40 Å and 1 Hf at 3.16 Å, and lies 0.31 Å from a site of Hf, which in the perfect crystal has 7 neighbours at a mean 2.15 Å. The host's other largest moves are O by 0.39 Å, O by 0.32 Å and O by 0.30 Å. The largest moments, in μB, are 0.49 on Zr and 0.12 on Hf.", "nearest_atoms_Å": ["S 1.12 -0.43 -0.15", "Zr -1.10 0.45 0.13", "O 0.20 2.04 -0.56", "O -2.09 1.36 -1.58", "O -0.17 0.94 2.02", "O -2.66 1.48 1.24", "O -1.56 -1.19 -1.34", "O -1.98 -1.28 1.33", "Hf 2.21 -2.52 -0.40", "Hf 1.61 -0.10 2.31", "O 3.20 -1.31 1.34", "O 1.48 -1.92 -2.43", "O 2.75 1.47 1.14", "Hf 2.47 -0.20 -2.88", "Hf -3.06 2.88 -0.32"]}, "Bader_charges_and_volumes_in_HSE06": "S -1.18 e and 20.3 Å³; Zr +2.28 e and 11.1 Å³", "elastic_dipole_eV": {"HSE06": [14.8, 19.6, 1.6, 2.8, 0.4, -4.7], "DD-r²SCAN": [15.9, 20.1, 2.7, 2.8, 0.6, -4.7], "r²SCAN": [15.2, 19.6, 2.9, 2.7, 0.4, -4.8]}, "relaxation_volume_Å3": {"HSE06": 7.0, "DD-r²SCAN": 7.1, "r²SCAN": 7.4}, "relaxation_volume_with_the_Fermi_level_at_the_conduction_band_Å3": {"HSE06": 6.9, "DD-r²SCAN": 5.9, "r²SCAN": 6.5}, "slopes_of_the_formation_energy": {"meV_per_%_of_biaxial_strain": {"(0 0 1)": {"HSE06": -328, "DD-r²SCAN": -333, "r²SCAN": -319}}, "meV_per_%_of_strain_under_uniaxial_stress": {"[1 0 0]": {"HSE06": -69, "DD-r²SCAN": -73, "r²SCAN": -70}}}}], "levels": [{"transition": "(+2/0)", "notes": ["These charges' lowest forms are different centres, on unlike sites, along unlike axes or with their parts exchanged. So this level and its shifts hold only if the defect can move from one to the other."], "above_the_valence_band_eV": {"HSE06": 2.05, "DD-r²SCAN": 2.4, "r²SCAN": 1.22}, "growth_of_its_distance_from_the_valence_band_meV_per_GPa": {"HSE06": -9, "DD-r²SCAN": -10, "r²SCAN": -10}, "growth_of_its_distance_from_the_conduction_band_meV_per_GPa": {"HSE06": 10, "DD-r²SCAN": 17, "r²SCAN": 15}}, {"transition": "(0/-1)", "notes": ["These charges' lowest forms are different centres, on unlike sites, along unlike axes or with their parts exchanged. So this level and its shifts hold only if the defect can move from one to the other."], "above_the_valence_band_eV": {"HSE06": 5.29, "DD-r²SCAN": 5.83, "r²SCAN": 4.49}, "growth_of_its_distance_from_the_valence_band_meV_per_GPa": {"HSE06": 15, "DD-r²SCAN": 24, "r²SCAN": 21}, "growth_of_its_distance_from_the_conduction_band_meV_per_GPa": {"HSE06": -15, "DD-r²SCAN": -16, "r²SCAN": -16}}], "agreement_of_the_methods": "Each of the defect's volumes and slopes has 3 methods. Of the 15 that aren't close to zero, they agree on every sign, and their range is a median 14% of the largest size. They differ on the order of the charges' volumes.", "series_in_HSE06": {"hydrostatic_pressure": {"volume_change_%": [-1.5, 0.0, 1.5], "pressure_GPa": [3.05, 0.0, -3.16], "band_gap_eV": [5.732, 5.718, 5.723], "charge_+2": {"change_in_formation_energy_meV": [131, 0, -162], "the_same_at_the_conduction_band_meV": [158, 0, -152], "mean_distance_from_Zr_to_its_5_nearest_O_Å": [2.097, 2.105, 2.113], "mean_distance_from_S_to_its_1_nearest_O_Å": [1.683, 1.683, 1.684]}, "charge_0": {"change_in_formation_energy_meV": [77, 0, -104], "mean_distance_from_S_to_its_2_nearest_Hf_Å": [2.373, 2.376, 2.378], "mean_distance_from_Zr_to_its_6_nearest_O_Å": [2.151, 2.163, 2.176]}, "charge_-1": {"change_in_formation_energy_meV": [133, 0, -144], "mean_distance_from_S_to_its_2_nearest_Hf_Å": [2.457, 2.449, 2.439], "mean_distance_from_Zr_to_its_6_nearest_O_Å": [2.194, 2.204, 2.214]}, "(+2/0)_between_different_centres_above_the_valence_band_eV": [2.019, 2.046, 2.075], "(0/-1)_between_different_centres_above_the_valence_band_eV": [5.347, 5.29, 5.25]}, "biaxial_strain_on_(0 0 1)": {"strain_%": [-2.0, -1.0, 0.0, 1.0, 2.0], "stress_GPa": [-8.91, -4.41, 0.0, 4.24, 8.28], "volume_change_per_unit_strain": 1.08, "band_gap_eV": [5.882, 5.782, 5.718, 5.67, 5.63], "rise_of_the_valence_top_beyond_its_mean_slope_meV": [-37, -8, 0, -7, -28], "charge_+2": {"change_in_formation_energy_meV": [343, 182, 0, -202, -420], "the_same_at_the_conduction_band_meV": [670, 310, 0, -298, -597], "mean_distance_from_Zr_to_its_5_nearest_O_Å": [2.092, 2.099, 2.105, 2.111, 2.117], "mean_distance_from_S_to_its_1_nearest_O_Å": [1.68, 1.682, 1.683, 1.685, 1.686]}, "charge_0": {"change_in_formation_energy_meV": [619, 298, 0, -285, -560], "mean_distance_from_S_to_its_2_nearest_Hf_Å": [2.343, 2.359, 2.376, 2.393, 2.411], "mean_distance_from_Zr_to_its_6_nearest_O_Å": [2.144, 2.154, 2.163, 2.173, 2.183]}, "charge_-1": {"change_in_formation_energy_meV": [709, 338, 0, -319, -624], "mean_distance_from_S_to_its_2_nearest_Hf_Å": [2.424, 2.438, 2.449, 2.459, 2.468], "mean_distance_from_Zr_to_its_6_nearest_O_Å": [2.188, 2.195, 2.204, 2.212, 2.22]}, "(+2/0)_between_different_centres_above_the_valence_band_eV": [2.184, 2.104, 2.046, 2.005, 1.977], "(0/-1)_between_different_centres_above_the_valence_band_eV": [5.381, 5.33, 5.29, 5.255, 5.225]}, "uniaxial_stress_along_[1 0 0]": {"strain_%": [-1.0, 0.0, 1.0], "stress_GPa": [-2.48, 0.0, 2.59], "volume_change_per_unit_strain": 0.49, "band_gap_eV": [5.737, 5.718, 5.7], "charge_+2": {"change_in_formation_energy_meV": [5, 0, -11], "the_same_at_the_conduction_band_meV": [43, 0, -48], "mean_distance_from_Zr_to_its_5_nearest_O_Å": [2.103, 2.105, 2.108], "mean_distance_from_S_to_its_1_nearest_O_Å": [1.683, 1.683, 1.684]}, "charge_0": {"change_in_formation_energy_meV": [10, 0, -19], "mean_distance_from_S_to_its_2_nearest_Hf_Å": [2.374, 2.376, 2.379], "mean_distance_from_Zr_to_its_6_nearest_O_Å": [2.159, 2.163, 2.167]}, "charge_-1": {"change_in_formation_energy_meV": [64, 0, -74], "mean_distance_from_S_to_its_2_nearest_Hf_Å": [2.455, 2.449, 2.443], "mean_distance_from_Zr_to_its_6_nearest_O_Å": [2.203, 2.204, 2.204]}, "(+2/0)_between_different_centres_above_the_valence_band_eV": [2.049, 2.046, 2.042], "(0/-1)_between_different_centres_above_the_valence_band_eV": [5.344, 5.29, 5.236]}}, "run_times": ["HSE06 relaxation and search for lower states of the perfect supercell, in the DFT code (144 atoms): 42 s on one H200.", "HSE06 relaxation and search for lower states, in the DFT code, 3 runs (144 atoms): 43 to 51 s each on one H100.", "HSE06 relaxations and searches for lower states under strain of the perfect supercell, in the DFT code, 2 runs (144 atoms): 76 to 92 s each on one H200.", "HSE06 relaxations and searches for lower states under strain of the perfect supercell, in the DFT code (144 atoms): 138 s on one H100.", "HSE06 relaxations and searches for lower states under strain, in the DFT code, 3 runs (144 atoms): 286 to 349 s each on one H100.", "DD-r²SCAN relaxation and search for lower states of the perfect supercell, in the DFT code (144 atoms): 56 s on one H200.", "DD-r²SCAN relaxation and search for lower states, in the DFT code, 3 runs (144 atoms): 61 to 70 s each on one H100.", "r²SCAN relaxation and search for lower states of the perfect supercell, in the DFT code (144 atoms): 178 s on 16 vCPUs (AMD EPYC).", "r²SCAN relaxation and search for lower states, in the DFT code, 3 runs (144 atoms): 278 to 323 s each on 16 vCPUs (AMD EPYC 9755, Intel Xeon 6975P-C)."]}